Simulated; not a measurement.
{"formula": "SrHoSi4N7", "space_group": "P6_3mc", "property": "effective masses", "method": {"name": "r²SCAN without spin–orbit coupling or phonons, as the bare bands' conductivity masses, averaged over each edge's carriers at 300 K", "program": "Our DFT code and BoltzTraP2 26.3.1", "known_error": "We have no test with 4f electrons in the core, and in our tests against HSE06 with spin–orbit coupling, r²SCAN's mean masses were 8% off for the electrons of 12 semiconductors and 13% off for the holes of nine, which were mostly too light."}, "notes": ["A carrier's mass is the harmonic mean over directions.", "The distance to the next band is the least at one k-point, among the states within 0.1 eV of the edge.", "Real 4f levels, which are left out, can lie within the gap, and then take the place of a band edge.", "The remaining notes are on the crystal's structure and ground state.", "Ho is calculated as trivalent, with its 4f electrons held in the core, so their moment and levels are left out. Its PAW file is pslibrary's, regenerated with an added f projector that was set by agreement with VASP.", "The gap in r²SCAN is usually too narrow, but the 4f levels that are left out, above all Pr's and Tb's, can really lie inside a wide gap, and make the real one narrower still."], "structure": {"cell": {"a": 6.006, "c": 9.792}, "sites": [["Sr", "2b", "1/3", "2/3", 0], ["Ho", "2b", "1/3", "2/3", 0.37], ["Si", "2a", 0, 0, 0.4465], ["Si", "6c", 0.1738, 0.8262, 0.6796], ["N", "2a", 0, 0, 0.2557], ["N", "6c", 0.1531, 0.8469, 0.5065], ["N", "6c", 0.4885, 0.5115, 0.7319]], "relaxed_in": "r²SCAN", "starting_structure": "a guess, made by putting other elements into another crystal's structure, and relaxing or resizing it with learned potentials"}, "values": {"electron_mass_mₑ": 0.49, "electron_masses_by_direction_mₑ": {"in the ab plane": 0.44, "along c": 0.62}, "electron_density_of_states_mass_mₑ": 0.48, "effective_density_of_conduction_states_at_300_K_per_cm3": 8.3e+18, "conduction_bottom_at": "Γ", "distance_to_the_next_conduction_band_eV": 0.15, "hole_mass_mₑ": 1.9, "hole_masses_by_direction_mₑ": {"in the ab plane": 5.9, "along c": 0.81}, "hole_density_of_states_mass_mₑ": 5.1, "effective_density_of_valence_states_at_300_K_per_cm3": 2.9e+20, "valence_top_at": "M", "distance_to_the_next_valence_band_eV": 0.33}, "ground_state": {"method": "r²SCAN", "program": "our DFT code", "energy_above_hull_meV_per_atom": 0, "magnetic_order_without_4f_moments": "none"}, "run_times": {"this_property": ["Our DFT code, r²SCAN single point with band energies, 5 runs (26 atoms, 48 k-points): from 12 s (bands at 24 k-points) to 92 s (bands at 320 k-points) on 16 vCPUs, summing to 3.0 min.", "BoltzTraP2, band interpolation and Boltzmann transport (26 atoms, 5 bands, 338 irreducible k-points): 5 s on 4 vCPUs (AMD EPYC).", "Together these used 48 vCPU-minutes."]}}